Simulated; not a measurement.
{"material": "amorphous Fe₇₉W₁₃Ta₈", "family": "amorphous iron alloys with few metalloids", "design": {"base": "Fe", "second": "W", "second_percent": 13, "third": "Ta", "third_percent": 8, "fourth": null, "fourth_percent": 0}, "nominal_atomic_percent": {"Fe": 79.0, "Ta": 8.0, "W": 13.0}, "method": "One cell of this glass, which learned potentials quenched from the melt and DFT then relaxed. One cell's values scatter about the glass's. So fast a quench leaves more disorder than a real glass has, and the composition may really crystallise or unmix. VASP then calculated the cells in r²SCAN at one k-point, with collinear spin from a ferromagnetic start. A learned potential proposes how the ions follow a strain, and directions in which it slides are pinned. That can leave one cell's modulus a fifth too high. The moduli are Voigt's averages, an upper bound. Neighbours are counted within the mean of their solid-angle shells, and their means are over the atoms. The mean bond length averages each kind of bond's median. The formation energy is from the elements' crystals and molecules, with no correction.", "check_against_measurements": {"summary": "No magnetisation of this sort of alloy was compared with measurement. The spins were held collinear, and each calculation started from a ferromagnet. No other arrangement was tried, so this may not be even the calculation's own lowest state. A real alloy of this sort may be non-collinear, a spin glass or not ferromagnetic at all, so its magnetisation may be far lower, and its density and stiffness may differ with that.", "properties": {}}, "caution": "Some of these results are doubtful; see the notes after them.", "atoms_in_the_cell": {"Fe": 79, "Ta": 8, "W": 13}, "density_g_per_cm3": 10.595, "youngs_modulus_gpa": 152.789, "mean_coordination": 12.72, "mean_bond_length_angstrom": 2.657, "formation_energy_ev_per_atom": 0.215, "bulk_modulus_gpa": 200.859, "shear_modulus_gpa": 55.632, "failures": ["The run was lost."], "structure_from_the_learned_potential": {"cubic_cell_side_angstrom": 10.895, "positions_angstrom": {"Fe": [[5.192, 7.953, 2.488], [8.08, 9.564, 10.674], [4.947, 10.094, 8.226], [6.189, 7.734, 9.682], [5.084, 5.206, 6.987], [6.642, 10.193, 1.981], [6.921, 7.874, 1.094], [6.658, 1.249, 7.529], [0.707, 9.739, 1.832], [8.237, 7.649, 7.384], [3.16, 6.574, 7.264], [2.977, 7.261, 2.743], [1.409, 9.749, 9.963], [4.644, 5.944, 9.211], [7.648, 2.603, 9.895], [10.769, 0.769, 7.613], [2.333, 0.598, 2.934], [10.501, 1.138, 2.018], [1.933, 9.136, 3.931], [5.336, 9.491, 0.066], [1.722, 1.628, 9.066], [8.659, 1.286, 5.963], [8.958, 7.17, 1.781], [0.387, 3.7, 1.975], [6.109, 0.766, 10.087], [4.147, 1.514, 8.281], [2.423, 10.576, 7.723], [10.483, 2.886, 5.972], [9.221, 9.564, 1.882], [3.55, 0.004, 10.039], [1.077, 5.41, 6.956], [10.248, 8.822, 4.093], [8.682, 0.142, 3.588], [4.246, 6.998, 0.47], [9.076, 2.71, 7.876], [9.208, 5.037, 2.646], [8.236, 0.941, 0.865], [3.005, 3.097, 1.867], [2.537, 0.216, 5.238], [8.526, 7.167, 9.984], [7.03, 5.793, 8.424], [9.03, 9.763, 6.159], [1.75, 7.054, 5.2], [8.66, 0.528, 8.99], [1.324, 8.001, 7.993], [6.956, 6.184, 3.187], [1.398, 2.668, 3.948], [4.793, 2.939, 6.502], [10.428, 8.234, 0.044], [1.698, 3.609, 10.644], [5.558, 4.562, 4.746], [5.82, 2.996, 0.877], [0.79, 9.468, 6.207], [5.363, 7.534, 7.501], [3.777, 2.328, 10.45], [3.046, 4.557, 5.676], [2.378, 4.966, 3.529], [7.139, 3.826, 6.984], [6.988, 6.356, 5.819], [6.692, 2.441, 5.018], [10.4, 6.423, 8.685], [9.961, 9.146, 8.543], [6.917, 3.852, 2.858], [1.739, 7.693, 0.458], [4.642, 0.586, 6.124], [2.123, 5.431, 1.223], [9.141, 6.682, 4.497], [10.446, 7.402, 6.335], [8.826, 4.596, 9.439], [7.267, 9.584, 8.491], [10.32, 10.747, 10.684], [8.214, 4.425, 4.886], [8.603, 3.349, 1.135], [0.326, 3.825, 8.483], [4.047, 4.572, 0.042], [3.432, 8.917, 6.3], [9.318, 5.179, 6.904], [6.666, 1.539, 2.724], [6.72, 0.152, 4.731]], "Ta": [[6.915, 5.351, 0.361], [2.016, 2.25, 6.481], [0.441, 6.927, 2.647], [10.277, 2.396, 10.361], [4.556, 9.986, 3.853], [7.485, 8.568, 3.841], [4.565, 7.002, 4.862], [0.095, 0.454, 4.626]], "W": [[5.641, 3.493, 9.071], [3.059, 4.001, 8.35], [4.206, 2.342, 3.99], [6.222, 9.295, 6.223], [1.727, 1.103, 0.637], [0.072, 4.843, 4.641], [10.381, 5.407, 0.253], [3.161, 9.432, 1.291], [4.652, 5.147, 2.377], [4.538, 0.896, 1.487], [3.525, 8.362, 9.271], [1.918, 6.0, 9.633], [9.248, 2.611, 3.561]]}}, "structure_relaxed_by_dft": {"cubic_cell_side_angstrom": 10.894, "positions_angstrom": {"Fe": [[5.164, 7.933, 2.482], [8.09, 9.581, 10.672], [4.935, 10.048, 8.21], [6.187, 7.726, 9.683], [5.161, 5.205, 6.986], [6.599, 10.162, 1.948], [6.9, 7.854, 1.105], [6.666, 1.178, 7.496], [0.664, 9.645, 1.844], [8.244, 7.689, 7.426], [3.168, 6.577, 7.243], [2.945, 7.277, 2.702], [1.353, 9.724, 9.935], [4.668, 5.969, 9.19], [7.651, 2.607, 9.892], [10.812, 0.785, 7.566], [2.232, 0.623, 2.981], [10.443, 1.12, 2.013], [1.913, 9.131, 3.978], [5.365, 9.495, 0.012], [1.741, 1.629, 9.103], [8.737, 1.301, 6.01], [8.999, 7.346, 1.855], [0.4, 3.66, 1.978], [6.121, 0.762, 10.038], [4.164, 1.474, 8.27], [2.385, 10.567, 7.737], [10.558, 2.89, 6.043], [9.172, 9.751, 1.944], [3.532, 10.878, 10.013], [1.093, 5.353, 6.921], [10.226, 8.832, 4.101], [8.541, 0.242, 3.706], [4.239, 6.992, 0.445], [9.102, 2.745, 7.91], [9.185, 5.102, 2.553], [8.194, 0.939, 0.775], [3.012, 3.059, 1.842], [2.418, 0.185, 5.286], [8.504, 7.207, 9.98], [7.111, 5.799, 8.421], [8.94, 9.764, 6.217], [1.716, 7.046, 5.239], [8.702, 0.539, 8.95], [1.303, 7.938, 7.977], [6.975, 6.203, 3.21], [1.385, 2.689, 4.006], [4.879, 2.872, 6.465], [10.367, 8.284, 0.047], [1.697, 3.563, 10.679], [5.642, 4.556, 4.76], [5.832, 2.948, 0.874], [0.688, 9.461, 6.253], [5.388, 7.541, 7.487], [3.808, 2.295, 10.457], [3.179, 4.592, 5.639], [2.382, 4.967, 3.513], [7.182, 3.81, 6.967], [7.04, 6.353, 5.83], [6.892, 2.462, 4.975], [10.38, 6.416, 8.691], [9.953, 9.163, 8.558], [6.956, 3.849, 2.828], [1.685, 7.665, 0.363], [4.545, 0.534, 6.133], [2.171, 5.452, 1.213], [9.141, 6.716, 4.469], [10.418, 7.378, 6.356], [8.857, 4.581, 9.468], [7.265, 9.604, 8.488], [10.298, 10.768, 10.699], [8.251, 4.487, 4.864], [8.626, 3.293, 1.187], [0.365, 3.808, 8.49], [4.07, 4.554, 0.034], [3.385, 8.913, 6.319], [9.319, 5.194, 6.894], [6.668, 1.514, 2.698], [6.593, 0.225, 4.826]], "Ta": [[6.887, 5.352, 0.361], [2.111, 2.276, 6.514], [0.441, 6.826, 2.657], [10.263, 2.402, 10.374], [4.505, 10.022, 3.826], [7.448, 8.631, 3.894], [4.575, 7.025, 4.858], [0.016, 0.415, 4.587]], "W": [[5.654, 3.506, 9.04], [3.137, 3.977, 8.345], [4.238, 2.375, 3.93], [6.176, 9.292, 6.17], [1.711, 1.031, 0.656], [0.066, 4.836, 4.593], [10.49, 5.438, 0.226], [3.137, 9.451, 1.264], [4.656, 5.126, 2.378], [4.49, 0.819, 1.509], [3.477, 8.355, 9.302], [1.95, 5.932, 9.585], [9.354, 2.69, 3.607]]}}, "notes_on_the_results": {"known_limit": "The mean bond length averages each kind of bond's median length, by their numbers. So it isn't a true mean, and can't show a tail of long bonds. This method's moduli of metallic glasses are probably too high for r²SCAN, because DFT's stresses are taken along the ions' moves that a learned potential proposes. "}, "run_times": ["melt and quench on the learned potential PET-OMat-S 1.0 (with VASP's single points, to correct its pressure), 4 runs (100 atoms): 2,260 to 6,479 s each on 16 vCPUs (AMD EPYC, Intel Xeon).", "r²SCAN relaxation in VASP, 4 runs (100 atoms): 2,812 to 6,460 s each on 16 vCPUs (AMD EPYC, Intel Xeon).", "r²SCAN elastic constants in VASP, 4 runs (100 atoms): 944 to 14,043 s each on 60 vCPUs (AMD EPYC, Intel Xeon)."]}